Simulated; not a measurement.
{"series": "Adsorption of aromatic rings on fluorinated α-Al₂O₃(0001), with 15.3 bridging F per nm²", "what_changes": "the ring", "about": "These values are gathered from the members' own records, and the series may have further members that aren't given here. A pair of members is compared in the methods that have both. The methods disagree on it if two put it in opposite orders, each by more than any stated margin, and it's otherwise too close to tell if one is within that margin. Signs are counted likewise. A percentage is null where the mean size is within the margin. Agreement between methods doesn't show that they're right.", "quantities": [{"quantity": "adsorption energy, in eV", "methods_and_checks": ["Plane-wave PAW DFT, with one adsorbate in a periodic slab's cell. A learned potential proposed the poses, r²SCAN+rVV10 relaxed the best, and the other functionals took its lowest structure, which they relaxed again on metals and left as it was elsewhere, so another form may be lower in them. Each value is for the lowest structure found in which the adsorbate stays whole, counted from the clean slab and the free adsorbate, and is negative for binding. A member that reacted in every start, or in effect in its lowest structure, is missing. Reactions weren't searched for and no barrier was calculated, so a member with no remark on a lower product may be only metastable too. Members can also differ in their cell, as each one's coverage shows, and unlike surfaces in their slab's thickness and in how fully they're ended."], "members": [{"member": "C6H6", "note": "0.7 per nm²; no bond to the surface; its class is unchecked against measurements", "r²SCAN+rVV10": -0.38, "rev-vdW-DF2": -0.31, "RPBE-D3": -0.35, "HSE06-D3": -0.45, "ωB97M-V": -0.41}, {"member": "pyridine", "note": "0.7 per nm²; no bond to the surface; its class is unchecked against measurements", "r²SCAN+rVV10": -0.39, "rev-vdW-DF2": -0.33, "RPBE-D3": -0.36, "HSE06-D3": -0.45, "ωB97M-V": -0.42}, {"member": "pyrrole", "note": "0.7 per nm²; no bond to the surface; its class is unchecked against measurements", "r²SCAN+rVV10": -0.35, "rev-vdW-DF2": -0.28, "RPBE-D3": -0.31, "HSE06-D3": -0.39, "ωB97M-V": -0.37}, {"member": "thiophene", "note": "0.7 per nm²; no bond to the surface; its class is unchecked against measurements", "r²SCAN+rVV10": -0.35, "rev-vdW-DF2": -0.29, "RPBE-D3": -0.33, "HSE06-D3": -0.43, "ωB97M-V": -0.37}, {"member": "benzotriazole", "note": "0.7 per nm²; no bond to the surface; its class is unchecked against measurements", "r²SCAN+rVV10": -0.55, "rev-vdW-DF2": -0.46, "RPBE-D3": -0.49, "HSE06-D3": -0.61, "ωB97M-V": -0.59}], "agreement": {"margin": 0.05, "all methods": {"on_each_member's_sign": {"agree": 5, "disagree": 0}, "on_each_pair's_order": {"agree": 4, "disagree": 0, "too_close_to_tell": 6}}, "rev-vdW-DF2 against r²SCAN+rVV10": {"on_each_member's_sign": {"agree": 5, "disagree": 0}, "on_each_pair's_order": {"agree": 4, "disagree": 0, "too_close_to_tell": 6}, "mean_difference": 0.07, "mean_absolute_difference_as_percent_of_the_mean_size": 17.3, "mean_absolute_difference_in_changes_between_members_as_percent_of_their_mean_size": 15.9}, "RPBE-D3 against r²SCAN+rVV10": {"on_each_member's_sign": {"agree": 5, "disagree": 0}, "on_each_pair's_order": {"agree": 4, "disagree": 0, "too_close_to_tell": 6}, "mean_difference": 0.036, "mean_absolute_difference_as_percent_of_the_mean_size": 8.9, "mean_absolute_difference_in_changes_between_members_as_percent_of_their_mean_size": 20.5}, "HSE06-D3 against r²SCAN+rVV10": {"on_each_member's_sign": {"agree": 5, "disagree": 0}, "on_each_pair's_order": {"agree": 4, "disagree": 0, "too_close_to_tell": 6}, "mean_difference": -0.062, "mean_absolute_difference_as_percent_of_the_mean_size": 15.3, "mean_absolute_difference_in_changes_between_members_as_percent_of_their_mean_size": 20.5}, "ωB97M-V against r²SCAN+rVV10": {"on_each_member's_sign": {"agree": 5, "disagree": 0}, "on_each_pair's_order": {"agree": 4, "disagree": 0, "too_close_to_tell": 6}, "mean_difference": -0.028, "mean_absolute_difference_as_percent_of_the_mean_size": 6.9, "mean_absolute_difference_in_changes_between_members_as_percent_of_their_mean_size": 11.4}}}]}